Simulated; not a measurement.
{"series": "Wet etching by H₂F₃⁻, with 3 further water molecules: Si–OSiH₃, with OH or CH₃ on the centre", "what_changes": "the number of CH₃ groups on the centre", "about": "These values are gathered from the members' own records, and the series may have further members that aren't given here. A pair of members is compared in the methods that have both. The methods disagree on it if two put it in opposite orders, each by more than any stated margin, and it's otherwise too close to tell if one is within that margin. Signs are counted likewise. A percentage is null where the mean size is within the margin. Agreement between methods doesn't show that they're right.", "quantities": [{"quantity": "the free-energy barrier at 25 °C, in kJ/mol, as the largest rise from the separate reactants, their complex or an intermediate", "methods_and_checks": ["Each cluster is a free molecule, whose name gives the bond that breaks after a dash, or as atoms 1 and 2 of its SMILES, and one step's rate isn't a film's etch rate. The functionals' values are def2-TZVPD single points by PySCF 2.15.1, in SMD water unless another continuum is named, on B3LYP-D4's structures, which a learned potential proposed, and with B3LYP-D4's vibrations. Any CCSD(T) is Psi4 1.11's DLPNO, with MP2's correction to the basis limit and ωB97M-V's solvation. The separate reactants are the cluster alone, and the etchant with its waters, each at 1 mol/L but for water, which is pure. Every method's barrier is along the path whose top is the lowest found by ωB97M-V, though it may start from a minimum beside that path, and every method's highest free energy is on that same path, which needn't be the lowest by the other methods. These calculations missed their check against measurements. ωB97M-V's barriers are 13 kJ/mol (17%) off on average for molecules in water, and order 49 of 53 clearly different pairs rightly, but its differences are about as far off as the measured ones are large. Against films' etch rates it's 27 kJ/mol (30%) off for Si, Ge and their compounds, and 44 (54%) too low for metals' oxides. It orders only 24 of 35 clear pairs of films rightly, and wrongly makes nitride faster than silica in dilute HF, and Ge slower than Si in H₂O₂."], "members": [{"member": "Si(OH)₃–OSiH₃", "note": "Associative.", "ωB97M-V": 45.7, "PBE0-D3(BJ)": 54.1, "LC-ωPBE-D3(BJ)": 55.8, "ωB97M-V in C-PCM": 48.2}, {"member": "Si(CH₃)(OH)₂–OSiH₃", "note": "Associative.", "ωB97M-V": 51.7, "PBE0-D3(BJ)": 60.1, "r²SCAN-D4": 51.6, "LC-ωPBE-D3(BJ)": 61.2, "ωB97M-V in C-PCM": 55.8}, {"member": "Si(CH₃)₂(OH)–OSiH₃", "note": "Associative.", "ωB97M-V": 73.5, "PBE0-D3(BJ)": 78.0, "r²SCAN-D4": 69.0, "LC-ωPBE-D3(BJ)": 79.6, "ωB97M-V in C-PCM": 78.8}, {"member": "Si(CH₃)₃–OSiH₃", "note": "Direct.", "ωB97M-V": 76.0, "PBE0-D3(BJ)": 89.5, "r²SCAN-D4": 80.4, "LC-ωPBE-D3(BJ)": 85.5, "ωB97M-V in C-PCM": 93.4}]}, {"quantity": "the path's highest free energy above the separate reactants at 25 °C, in kJ/mol", "methods_and_checks": ["Each cluster is a free molecule, whose name gives the bond that breaks after a dash, or as atoms 1 and 2 of its SMILES, and one step's rate isn't a film's etch rate. The functionals' values are def2-TZVPD single points by PySCF 2.15.1, in SMD water unless another continuum is named, on B3LYP-D4's structures, which a learned potential proposed, and with B3LYP-D4's vibrations. Any CCSD(T) is Psi4 1.11's DLPNO, with MP2's correction to the basis limit and ωB97M-V's solvation. The separate reactants are the cluster alone, and the etchant with its waters, each at 1 mol/L but for water, which is pure. Every method's barrier is along the path whose top is the lowest found by ωB97M-V, though it may start from a minimum beside that path, and every method's highest free energy is on that same path, which needn't be the lowest by the other methods. These calculations missed their check against measurements. ωB97M-V's barriers are 13 kJ/mol (17%) off on average for molecules in water, and order 49 of 53 clearly different pairs rightly, but its differences are about as far off as the measured ones are large. Against films' etch rates it's 27 kJ/mol (30%) off for Si, Ge and their compounds, and 44 (54%) too low for metals' oxides. It orders only 24 of 35 clear pairs of films rightly, and wrongly makes nitride faster than silica in dilute HF, and Ge slower than Si in H₂O₂."], "members": [{"member": "Si(OH)₃–OSiH₃", "ωB97M-V": 45.7, "PBE0-D3(BJ)": 54.1, "LC-ωPBE-D3(BJ)": 55.8, "ωB97M-V in C-PCM": 48.2}, {"member": "Si(CH₃)(OH)₂–OSiH₃", "ωB97M-V": 51.7, "PBE0-D3(BJ)": 60.1, "r²SCAN-D4": 50.6, "LC-ωPBE-D3(BJ)": 61.2, "ωB97M-V in C-PCM": 55.8}, {"member": "Si(CH₃)₂(OH)–OSiH₃", "ωB97M-V": 73.5, "PBE0-D3(BJ)": 78.0, "r²SCAN-D4": 69.0, "LC-ωPBE-D3(BJ)": 79.6, "ωB97M-V in C-PCM": 78.8}, {"member": "Si(CH₃)₃–OSiH₃", "ωB97M-V": 76.0, "PBE0-D3(BJ)": 89.5, "r²SCAN-D4": 80.4, "LC-ωPBE-D3(BJ)": 85.5, "ωB97M-V in C-PCM": 93.4}]}]}